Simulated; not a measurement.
{"formula": "ZrCu6In6", "space_group": "Immm", "property": "plasma frequency and Fermi velocity", "method": {"name": "r²SCAN", "program": "The DFT code and BoltzTraP2 26.3.1", "known_error": "In our tests on 28 metals, its plasma frequencies missed the measured ones by 13% in the median and were mostly too high, most of all in the magnets Fe and FeSn, at 1.7 and 2.6 times the measured."}, "notes": ["BoltzTraP2 interpolated the bands from 390 irreducible k-points. The sums over the Fermi surface are at 300 K, without spin–orbit coupling. The plasma frequency is Drude's, unscreened. All electrons are taken to have one mean free path λ, which isn't calculated. Correlations that make electrons heavier are left out."], "values": {"plasma_frequency_eV": 4.69, "rms_fermi_velocity_1e5_m_per_s": 7.88, "resistivity_times_mean_free_path_1e-16_ohm_m2": 18.6, "lowest_plasma_frequency_eV": 4.49, "highest_plasma_frequency_eV": 4.97, "resistivity_times_mean_free_path_along_best_axis_1e-16_ohm_m2": 16.5, "resistivity_times_mean_free_path_along_worst_axis_1e-16_ohm_m2": 20.1}, "structure": {"cell": {"a": 5.417, "b": 8.996, "c": 9.045}, "sites": [["Zr", "2a", 0, 0, 0], ["Cu", "4h", 0, 0.2563, 0.5], ["Cu", "8k", 0.25, 0.25, 0.25], ["In", "4g", 0, 0.3354, 0], ["In", "4i", 0, 0, 0.3372], ["In", "4j", 0.5, 0, 0.1697]], "relaxed_in": "r²SCAN", "starting_structure": "a guess, made by putting other elements into another crystal's structure, and relaxing or resizing it with learned potentials"}, "ground_state": {"method": "r²SCAN", "program": "dft", "energy_above_hull_meV_per_atom": 7, "magnetic_order": "none"}, "notes_on_the_results": {"notes": ["The plasma frequency is 4.97 eV along a, 4.60 along b and 4.49 along c, with a root mean square of 4.69. On their own k-mesh, these sums have 0.23 states per eV and atom at the Fermi level.", "The resistivity times λ is 16.5 × 10⁻¹⁶ Ω m² along a, 19.4 along b and 20.1 along c, with a harmonic mean of 18.6."]}, "run_times": {"this_property": ["r²SCAN single point with band energies, 5 runs (13 atoms, 180 k-points): from 10 s (bands at 59 k-points) to 33 s (bands at 320 k-points) on 16 vCPUs (AMD EPYC), summing to 2.0 min.", "BoltzTraP2, band interpolation and Boltzmann transport, 3 runs (13 atoms, 5 bands): from 7 s (195 irreducible k-points) to 9 s (390 irreducible k-points) on 4 vCPUs (AMD EPYC), summing to 25 s.", "Together these used 33 vCPU-minutes."]}}